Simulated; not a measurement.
{"material": "Pa-3 PdSb₂(110) on Fm-3m MgS(100)", "family": "metals on semiconductors and insulators", "design": {"substrate": "MgS", "film": "PdSb2", "fit": 1}, "method": "One abrupt interface between two stoichiometric slabs in vacuum, at 0 K, with the film strained to the substrate. Each crystal was relaxed beforehand in r²SCAN+rVV10 in VASP. The learned potential PET-MAD ranked its faces and endings, and with D3 chose the arrangement, and but for a ferromagnet set the film's thinning and inner displacements and each slab's far face, which DFT holds as they are. r²SCAN+rVV10 in our DFT code (PAW, 480 eV, dipole correction) relaxed up to 6 Å on each side of the interface, and the same atoms of each slab alone, for up to three pairs of endings. The values are those of the pair with the highest work of separation less what its two cuts cost in the potential. Band edges are those of the unstrained bulk crystals in HSE06, plus any spin–orbit shift from r²SCAN in VASP, lined up by the atoms' potentials in each slab's middle, and followed to the interface along any field there.", "check_against_measurements": {"summary": "The barriers were compared with published measurements on 249 pairs, whatever face was measured and with a pair's two barriers related by its measured gap, and were 0.45 eV off for electrons and 0.53 for holes (root mean square), with the largest misses on wide gaps. Their differences between two substrates under one metal beat predicting none, though for electrons only narrowly without the gaps of over 5 eV, but those between two metals on one substrate didn't: they were 0.44 eV off against 0.38, though 70% of those measured at 0.2 eV or more had the right sign. The works were compared with those of 62 pairs, mostly from liquid drops on ceramics or glass and then raised by 28% (the median by which the solid metals' calculated surface energies exceed their liquids' measured surface tensions), and were 0.76 J/m² too high on average, most of all on nitrides, SiC and diamond, and their differences were worse than predicting none (1.04 against 0.54 J/m²). The dipole is unchecked. Where two metals' barriers were calculated to differ by 0.65 eV or more, the measured difference was typically a third of that, so a ranking of metals is the calculation's, and may not hold in real contacts. The 25 electron barriers that were calculated at 0.6 eV or less, with 1.5 eV or more for holes, were 0.5 eV too low on average. About a fifth of the library was added after this comparison: most of its magnets, ordered alloys and semimetals, every crystal of over 24 atoms, and those with Pr, Nd or a noble gas. Eleven electron barriers with those metals, seven of them Cr's, were then 0.77 eV off, or 0.43 without Cr on BN, which was 2.2 eV too low. Three more were stopped unfinished.", "properties": {"electron barrier": {"bar": "missed, with an error in a change of substrate of 0.63 eV, against a bar of 0.40 and 1.31 for predicting no change", "least_change_taken_as_resolved": "0.65 eV"}, "hole barrier": {"bar": "missed, with an error in a change of substrate of 0.80 eV, against a bar of 0.40 and 1.71 for predicting no change", "least_change_taken_as_resolved": "0.8 eV"}}, "failed": {"a barrier's change between two metals on one substrate": "an error of 0.44 eV, against a bar of 0.40 and 0.38 for predicting no change", "work of separation": "an error in a change of 1.04 J/m², against a bar of 0.45 and 0.54 for predicting no change"}}, "known_limit": "Against measurements of liquid metals on crystals with a gap, this method's works of separation did worse than predicting no change. They are those of ideal, clean faces, and can be many times the measured ones, above all on diamond, SiC and nitrides. Where a line on other endings gives only their values, their warnings weren't printed. Such an ending may have a field, charge in its bands, next to no gap or rearranged atoms, as about half of those in a test of junctions did. Our DFT code often warns that a k-mesh, which is shifted off Γ, lacks the crystal's symmetry. For 107 bulk crystals with that warning, the HSE06 gaps were within 0.1 eV of VASP's. Its effect on the slabs is untested.", "warnings": ["Nothing tests whether the two crystals would react, or whether this interface could be grown. Other faces, endings or oxygen contents can give very different values."], "substrate": {"formula": "MgS", "space_group": "Fm-3m", "lattice_lengths_A": [5.18, 5.18, 5.18], "face": "(100)", "cells_in_the_ending": 1, "outer_planes_before_relaxing": "MgS, MgS at 2.6 Å", "hse06_gap_eV": 3.83, "spin_orbit_coupling_included": false, "bare_ionisation_energy_eV": 5.99, "bare_electron_affinity_eV": 2.16}, "film": {"formula": "PdSb2", "space_group": "Pa-3", "lattice_lengths_A": [6.495, 6.495, 6.495], "face": "(110)", "cells_in_the_ending": 1, "outer_planes_before_relaxing": "Sb₂, Pd₂Sb₂ at 1.2 Å, Sb₂ at 2.3 Å", "bare_work_function_eV": 4.73}, "fit": "2 cells of PdSb₂(110) on 9 of MgS(100), with [1-1-1] along [011], in 120.8 Å² and 198 atoms; the film is strained by +3.6% and −2.3% in the plane and −0.3% along its normal", "values": {"electron_barrier_eV": 2.06, "hole_barrier_eV": 1.77, "work_of_separation_J_per_m2": 0.33, "shortest_distance_across_A": 2.69, "interface_dipole_eV": 0.52}, "standard_errors": {}, "definitions": {"electron_barrier_eV": "The substrate's conduction edge less the Fermi level.", "hole_barrier_eV": "The Fermi level less the substrate's valence edge.", "work_of_separation_J_per_m2": "The energy to part the interface into two relaxed slabs, with the film still strained.", "shortest_distance_across_A": "The shortest distance between an atom of the substrate and one of the film.", "interface_dipole_eV": "How far joining raises the film's levels against the substrate's, from where a common vacuum level puts them."}, "search": ["the learned potential PET-MAD, with D3's dispersion, relaxed 30 placings of 3 pairs of endings, and has a work of separation of 0.39 J/m² for this one", "MgS ends, before relaxing and in one cell of its face, in MgS, MgS at 2.6 Å", "PdSb₂ ends, before relaxing and in one cell of its face, in Sb₂, Pd₂Sb₂ at 1.2 Å, Sb₂ at 2.3 Å"], "other_endings": ["in the same DFT with PdSb₂ ending in Pd₂Sb₂, Sb₂ at 1.1 Å, Pd₂Sb₂ at 2.3 Å, which ranks 0.17 J/m² behind: electron barrier 1.67 eV, hole barrier 2.16 eV, dipole +0.59 eV and work of separation 0.18 J/m²", "in the same DFT with PdSb₂ ending in Sb, Pd₂Sb₂ at 1.2 Å, Sb₂ at 2.3 Å, which ranks 0.21 J/m² behind: electron barrier 1.75 eV, hole barrier 2.09 eV, dipole +0.66 eV and work of separation 0.31 J/m²"], "bonding": "shortest distance across 2.69 Å (Sb–S, the film's atom first); contacts within 1.17 times their covalent radii and 0.7 Å of both atoms' shortest: Sb–S 0.8 per nm² at 2.69 Å, Sb–Mg 3.3 per nm² at 2.98–3.08 Å", "structure": {"cell_A": [[-10.989, 0.0, 0.0], [-3.663, -10.989, 0.0], [0.0, 0.0, 44.8]], "symbols": "Mg S Mg S Mg S Mg S Mg S Mg S Mg S Mg S Mg S Mg S Mg S Mg S Mg S Mg S Mg S Mg S Mg S Mg S Mg S Mg S Mg S Mg S Mg S Mg S Mg S Mg S Mg S Mg S Mg S Mg S Mg S Mg S Mg S Mg S Mg S Mg S Mg S Mg S Mg S Mg S Mg S Mg S Mg S Mg S Mg S Mg S Mg S Mg S Mg S Mg S Mg S Mg S Mg S Mg S Mg S Mg S Mg S Mg S Mg S Mg S Mg S Mg S Mg S Pd Pd Sb Sb Sb Sb Pd Pd Sb Sb Sb Sb Pd Pd Sb Sb Sb Sb Pd Pd Sb Sb Sb Sb Pd Pd Sb Sb Sb Sb Pd Pd Sb Sb Sb Sb Pd Pd Sb Sb Sb Sb Pd Pd Sb Sb Sb Sb Pd Pd Sb Sb Sb Sb Pd Pd Sb Sb Sb Sb Pd Pd Sb Sb Sb Sb Pd Pd Sb Sb Sb Sb", "substrate_atoms": 126, "positions_from_the_learned_potential_A": [[-7.33, -3.66, 7.22], [-9.16, -5.5, 7.03], [-9.16, -5.5, 9.64], [-10.99, -3.67, 9.72], [-10.99, -7.33, 12.29], [-9.16, -5.49, 12.29], [-9.16, -5.49, 14.88], [-7.33, -7.33, 14.88], [-10.99, -7.33, 17.47], [-9.16, -5.49, 17.47], [-9.15, -5.5, 20.06], [-11.0, -7.32, 20.05], [-11.02, -7.32, 22.56], [-9.12, -5.48, 22.64], [-7.33, -0.0, 7.22], [-9.16, -1.84, 7.03], [-9.16, -1.83, 9.64], [-10.99, -0.0, 9.72], [-10.99, -3.66, 12.29], [-9.16, -1.83, 12.29], [-9.16, -1.83, 14.88], [-7.33, -3.66, 14.88], [-10.99, -3.66, 17.47], [-9.16, -1.83, 17.47], [-9.15, -1.83, 20.07], [-11.0, -3.66, 20.04], [-10.93, -3.72, 22.55], [-9.15, -1.82, 22.67], [-3.67, -3.66, 7.22], [-5.5, -5.5, 7.03], [-5.49, -5.5, 9.64], [-7.33, -3.67, 9.72], [-7.33, -7.33, 12.29], [-5.49, -5.49, 12.29], [-5.49, -5.49, 14.88], [-3.66, -7.33, 14.88], [-7.33, -7.33, 17.47], [-5.49, -5.49, 17.47], [-5.5, -5.51, 20.1], [-7.32, -7.34, 20.06], [-7.31, -7.32, 22.61], [-5.52, -5.48, 22.74], [-3.67, -0.0, 7.22], [-5.5, -1.84, 7.03], [-5.49, -1.83, 9.64], [-7.33, -0.0, 9.72], [-7.33, -3.66, 12.29], [-5.49, -1.83, 12.29], [-5.49, -1.83, 14.88], [-3.66, -3.66, 14.88], [-7.33, -3.66, 17.47], [-5.49, -1.83, 17.47], [-5.51, -1.83, 20.07], [-7.32, -3.67, 20.02], [-7.33, -3.66, 22.53], [-5.53, -1.87, 22.69], [-7.33, -7.33, 7.22], [-9.16, -9.16, 7.03], [-9.16, -9.16, 9.64], [-10.99, -7.33, 9.72], [-7.33, -0.0, 12.29], [-9.16, -9.16, 12.29], [-9.16, -9.16, 14.88], [-3.66, -0.0, 14.88], [-7.33, -0.0, 17.47], [-9.16, -9.16, 17.47], [-9.16, -9.15, 20.08], [-10.99, -10.98, 20.04], [-7.35, -0.0, 22.55], [-9.21, -9.16, 22.68], [-10.99, -3.66, 7.22], [-1.83, -5.5, 7.03], [-12.82, -5.5, 9.64], [-3.66, -3.67, 9.72], [-3.66, -7.33, 12.29], [-1.83, -5.49, 12.29], [-1.83, -5.49, 14.88], [-10.99, -7.33, 14.88], [-3.66, -7.33, 17.47], [-1.83, -5.49, 17.47], [-1.85, -5.49, 20.08], [-3.67, -7.32, 20.09], [-3.68, -7.31, 22.68], [-1.88, -5.44, 22.68], [-0.0, -0.0, 7.22], [-1.83, -1.84, 7.03], [-1.83, -1.83, 9.64], [-3.66, -0.0, 9.72], [-3.66, -3.66, 12.29], [-1.83, -1.83, 12.29], [-1.83, -1.83, 14.88], [-10.99, -3.66, 14.88], [-3.66, -3.66, 17.47], [-1.83, -1.83, 17.47], [-1.81, -1.83, 20.01], [-3.66, -3.64, 20.05], [-3.72, -3.69, 22.55], [-1.8, -1.8, 22.75], [-3.67, -7.33, 7.22], [-5.5, -9.16, 7.03], [-5.49, -9.16, 9.64], [-7.33, -7.33, 9.72], [-3.66, -0.0, 12.29], [-5.49, -9.16, 12.29], [-5.49, -9.16, 14.88], [-0.0, -0.0, 14.88], [-3.66, -0.0, 17.47], [-5.49, -9.16, 17.47], [-5.48, -9.14, 20.1], [-3.65, -0.02, 20.07], [-7.38, -10.91, 22.56], [-5.48, -9.17, 22.71], [-10.99, -7.33, 7.22], [-12.82, -9.16, 7.03], [-12.82, -9.16, 9.64], [-3.66, -7.33, 9.72], [0.0, 0.0, 12.29], [-12.82, -9.16, 12.29], [-12.82, -9.16, 14.88], [-7.33, -0.0, 14.88], [0.0, 0.0, 17.47], [-12.82, -9.16, 17.47], [-12.83, -9.14, 20.11], [-0.0, -0.0, 20.06], [-14.6, -10.93, 22.58], [-12.82, -9.14, 22.77], [-11.6, -4.75, 35.99], [-5.69, -1.69, 36.52], [-10.73, -6.63, 37.75], [-8.11, -7.78, 37.25], [-10.06, -10.42, 37.77], [-5.4, -4.26, 36.89], [-6.8, -6.03, 35.46], [-10.45, -8.65, 35.58], [-4.49, -7.32, 35.54], [-8.98, -4.58, 35.48], [-8.13, -8.05, 34.28], [-11.75, -6.78, 34.19], [-6.86, -1.81, 33.21], [-10.45, -4.58, 33.21], [-6.42, -4.52, 33.21], [-10.9, -10.07, 33.26], [-5.52, -7.97, 32.05], [-9.17, -6.61, 32.05], [-10.51, -8.66, 30.91], [-6.85, -5.92, 30.91], [-8.23, -10.06, 30.91], [-12.79, -7.27, 30.91], [-4.51, -5.21, 29.71], [-8.13, -3.84, 29.77], [-10.47, -4.51, 28.67], [-6.86, -1.8, 28.58], [-10.03, -7.17, 28.76], [-7.2, -7.39, 28.61], [-9.15, -10.81, 27.41], [-5.36, -3.74, 27.4], [-6.62, -5.87, 26.49], [-10.28, -8.58, 26.55], [-4.32, -7.15, 26.12], [-8.91, -4.54, 26.46], [-7.84, -8.02, 25.6], [-10.96, -6.34, 25.41], [-7.94, -10.25, 35.99], [-13.02, -7.19, 36.52], [-3.4, -1.13, 37.75], [-0.79, -2.29, 37.25], [-2.73, -4.92, 37.77], [-12.73, -9.75, 36.89], [-10.46, -0.54, 35.46], [-3.12, -3.16, 35.58], [-8.15, -1.83, 35.54], [-5.32, -10.08, 35.48], [-11.79, -2.55, 34.28], [-4.43, -1.29, 34.19], [-3.2, -7.31, 33.21], [-6.79, -10.07, 33.21], [-13.74, -10.02, 33.21], [-3.58, -4.58, 33.26], [-9.18, -2.48, 32.05], [-1.84, -1.12, 32.05], [-3.18, -3.17, 30.91], [-10.51, -0.42, 30.91], [-11.89, -4.56, 30.91], [-5.47, -1.78, 30.91], [-11.88, -10.68, 29.68], [-4.44, -9.32, 29.75], [-6.78, -10.05, 28.71], [-3.14, -7.29, 28.55], [-2.66, -1.7, 28.74], [-10.81, -1.83, 28.6], [-1.84, -5.25, 27.31], [-12.76, -9.33, 27.28], [-10.53, -0.44, 26.33], [-3.0, -3.03, 26.44], [-8.18, -1.65, 26.19], [-5.47, -9.95, 26.36], [-11.75, -2.5, 25.19], [-3.83, -0.84, 25.33]], "relaxed_positions_A": [[-7.33, -3.66, 7.22], [-9.16, -5.5, 7.03], [-9.16, -5.5, 9.64], [-10.99, -3.67, 9.72], [-10.99, -7.33, 12.29], [-9.16, -5.49, 12.29], [-9.16, -5.49, 14.88], [-7.33, -7.33, 14.88], [-10.99, -7.33, 17.47], [-9.16, -5.49, 17.47], [-9.15, -5.5, 20.07], [-11.0, -7.32, 20.05], [-11.02, -7.31, 22.57], [-9.13, -5.48, 22.63], [-7.33, -0.0, 7.22], [-9.16, -1.84, 7.03], [-9.16, -1.83, 9.64], [-10.99, -0.0, 9.72], [-10.99, -3.66, 12.29], [-9.16, -1.83, 12.29], [-9.16, -1.83, 14.88], [-7.33, -3.66, 14.88], [-10.99, -3.66, 17.47], [-9.16, -1.83, 17.47], [-9.15, -1.83, 20.09], [-11.0, -3.65, 20.04], [-10.92, -3.72, 22.55], [-9.16, -1.82, 22.67], [-3.67, -3.66, 7.22], [-5.5, -5.5, 7.03], [-5.49, -5.5, 9.64], [-7.33, -3.67, 9.72], [-7.33, -7.33, 12.29], [-5.49, -5.49, 12.29], [-5.49, -5.49, 14.88], [-3.66, -7.33, 14.88], [-7.33, -7.33, 17.47], [-5.49, -5.49, 17.47], [-5.5, -5.5, 20.11], [-7.33, -7.34, 20.06], [-7.32, -7.32, 22.62], [-5.51, -5.48, 22.72], [-3.67, -0.0, 7.22], [-5.5, -1.84, 7.03], [-5.49, -1.83, 9.64], [-7.33, -0.0, 9.72], [-7.33, -3.66, 12.29], [-5.49, -1.83, 12.29], [-5.49, -1.83, 14.88], [-3.66, -3.66, 14.88], [-7.33, -3.66, 17.47], [-5.49, -1.83, 17.47], [-5.51, -1.83, 20.08], [-7.33, -3.67, 20.01], [-7.34, -3.67, 22.53], [-5.54, -1.87, 22.67], [-7.33, -7.33, 7.22], [-9.16, -9.16, 7.03], [-9.16, -9.16, 9.64], [-10.99, -7.33, 9.72], [-7.33, 0.0, 12.29], [-9.16, -9.16, 12.29], [-9.16, -9.16, 14.88], [-3.66, 0.0, 14.88], [-7.33, 0.0, 17.47], [-9.16, -9.16, 17.47], [-9.17, -9.15, 20.09], [-11.0, -10.98, 20.03], [-7.35, -0.0, 22.56], [-9.22, -9.18, 22.67], [-10.99, -3.66, 7.22], [-1.83, -5.5, 7.03], [-12.82, -5.5, 9.64], [-3.66, -3.67, 9.72], [-3.66, -7.33, 12.29], [-1.83, -5.49, 12.29], [-1.83, -5.49, 14.88], [-10.99, -7.33, 14.88], [-3.66, -7.33, 17.47], [-1.83, -5.49, 17.47], [-1.85, -5.49, 20.09], [-3.67, -7.32, 20.07], [-3.68, -7.31, 22.65], [-1.88, -5.44, 22.67], [-0.0, -0.0, 7.22], [-1.83, -1.84, 7.03], [-1.83, -1.83, 9.64], [-3.66, -0.0, 9.72], [-3.66, -3.66, 12.29], [-1.83, -1.83, 12.29], [-1.83, -1.83, 14.88], [-10.99, -3.66, 14.88], [-3.66, -3.66, 17.47], [-1.83, -1.83, 17.47], [-1.81, -1.83, 20.01], [-3.65, -3.63, 20.05], [-3.73, -3.7, 22.57], [-1.8, -1.81, 22.81], [-3.67, -7.33, 7.22], [-5.5, -9.16, 7.03], [-5.49, -9.16, 9.64], [-7.33, -7.33, 9.72], [-3.66, 0.0, 12.29], [-5.49, -9.16, 12.29], [-5.49, -9.16, 14.88], [0.0, 0.0, 14.88], [-3.66, 0.0, 17.47], [-5.49, -9.16, 17.47], [-5.49, -9.15, 20.11], [-3.64, -0.02, 20.08], [-7.39, -10.93, 22.6], [-5.49, -9.16, 22.72], [-10.99, -7.33, 7.22], [-12.82, -9.16, 7.03], [-12.82, -9.16, 9.64], [-3.66, -7.33, 9.72], [0.0, 0.0, 12.29], [-12.82, -9.16, 12.29], [-12.82, -9.16, 14.88], [-7.33, 0.0, 14.88], [0.0, 0.0, 17.47], [-12.82, -9.16, 17.47], [-12.83, -9.14, 20.12], [-0.01, -0.0, 20.06], [-14.61, -10.93, 22.58], [-12.83, -9.14, 22.75], [-11.55, -4.77, 36.05], [-5.63, -1.7, 36.58], [-10.67, -6.64, 37.82], [-8.06, -7.8, 37.31], [-10.0, -10.43, 37.83], [-5.35, -4.27, 36.95], [-6.74, -6.05, 35.53], [-10.4, -8.67, 35.64], [-4.43, -7.34, 35.61], [-8.93, -4.59, 35.54], [-8.07, -8.06, 34.34], [-11.7, -6.79, 34.25], [-6.81, -1.83, 33.27], [-10.4, -4.59, 33.27], [-6.36, -4.54, 33.28], [-10.85, -10.09, 33.32], [-5.46, -7.99, 32.11], [-9.12, -6.62, 32.11], [-10.45, -8.68, 30.97], [-6.79, -5.93, 30.97], [-8.17, -10.07, 30.97], [-12.74, -7.29, 30.97], [-4.48, -5.19, 29.77], [-8.09, -3.87, 29.85], [-10.42, -4.55, 28.73], [-6.83, -1.81, 28.66], [-9.96, -7.21, 28.8], [-7.15, -7.39, 28.68], [-9.1, -10.79, 27.54], [-5.34, -3.73, 27.45], [-6.65, -5.84, 26.58], [-10.26, -8.62, 26.6], [-4.33, -7.08, 26.27], [-8.96, -4.54, 26.49], [-7.85, -7.94, 25.59], [-10.97, -6.4, 25.47], [-7.89, -10.26, 36.05], [-12.96, -7.2, 36.58], [-3.35, -1.15, 37.82], [-0.73, -2.3, 37.31], [-2.68, -4.94, 37.83], [-12.67, -9.77, 36.95], [-10.4, -0.55, 35.53], [-3.07, -3.17, 35.64], [-8.09, -1.84, 35.61], [-5.27, -10.09, 35.54], [-11.74, -2.57, 34.34], [-4.37, -1.3, 34.25], [-3.14, -7.32, 33.27], [-6.73, -10.09, 33.27], [-13.69, -10.03, 33.28], [-3.52, -4.59, 33.32], [-9.12, -2.49, 32.11], [-1.79, -1.13, 32.11], [-3.13, -3.18, 30.97], [-10.46, -0.44, 30.97], [-11.84, -4.58, 30.97], [-5.41, -1.79, 30.97], [-11.84, -10.67, 29.74], [-4.4, -9.35, 29.84], [-6.73, -10.07, 28.76], [-3.13, -7.31, 28.64], [-2.59, -1.75, 28.78], [-10.76, -1.86, 28.68], [-1.79, -5.27, 27.39], [-12.76, -9.32, 27.36], [-10.58, -0.4, 26.41], [-2.98, -3.06, 26.48], [-8.26, -1.63, 26.41], [-5.54, -9.89, 26.37], [-11.76, -2.45, 25.22], [-3.86, -0.85, 25.43]], "largest_force_eV_per_A": 0.046}, "run_times": ["structure search with the learned potential PET-MAD and D3 (198 atoms): 205 s on 16 vCPUs (Intel Xeon).", "r²SCAN+rVV10 potentials and edges of a bulk crystal in our DFT code (2 atoms): 3 s on 16 vCPUs (AMD EPYC).", "HSE06 band edges of a bulk crystal in our DFT code (2 atoms): 4 s on 16 vCPUs (AMD EPYC).", "r²SCAN+rVV10 relaxation of a slab in our DFT code, 7 runs (72 to 198 atoms): 53 to 921 s each on 16 vCPUs (AMD EPYC).", "r²SCAN+rVV10 single point of a slab in our DFT code, 7 runs (72 to 198 atoms): 119 to 1,063 s each on 16 vCPUs (AMD EPYC, Intel Xeon)."]}